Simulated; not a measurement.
{"series": "Paramagnetic Co on a cation's site, where that cation's formal charge and the defect's charge add to +4, with S = 1/2", "what_changes": "the host or the site, and with them perhaps the atom that holds the spin", "about": "These values are gathered from the members' own records, and the series may have further members that aren't given here. A pair of members is compared in the methods that have both. The methods disagree on it if two put it in opposite orders, each by more than any stated margin, and it's otherwise too close to tell if one is within that margin. Signs are counted likewise. A percentage is null where the mean size is within the margin. Agreement between methods doesn't show that they're right.", "quantities": [{"quantity": "the isotropic hyperfine coupling of ⁵⁹Co, in MHz", "methods_and_checks": ["These are calculated by DFT in VASP, in HSE06, a dielectric-dependent PBE0, r²SCAN and PBEsol, all at HSE06's static structure, with no spin–orbit coupling. Even in the hybrids, a small isotropic part can be off by tens of per cent or more for that reason, as each record's tests on radicals show. Each cell has one k-point. For the same spin density a coupling goes as 1/S. Against measured couplings, HSE06's median error in size was 7% for nuclei other than transition-metal guests' own, which passed our check, and 39% for those, which missed it: d³ and d⁵ ions were too small, and the d⁷ and d⁸ ions of Co, Ni and Cu too large."], "members": [{"member": "Co_Al(+1) in α-Al₂O₃", "DD-PBE0": -98.3}, {"member": "Co_B(+1) in cubic BN", "note": "averaged over more symmetry than its spin has in this cell", "HSE06": -70.5, "DD-PBE0": -72.5, "PBEsol": -59.4}, {"member": "Co_Ga(+1) in β-Ga₂O₃", "note": "on site 2 of Ga's 2 kinds (6 O at a mean 2.00 Å in the crystal)", "HSE06": -106.0, "DD-PBE0": -106.0, "PBEsol": -99.9}, {"member": "Co_Ge(0) in rutile GeO₂", "HSE06": -116.0, "DD-PBE0": -117.0}, {"member": "Co_In(+1) in bixbyite In₂O₃", "note": "on site 1 of In's 2 kinds (6 O at a mean 2.18 Å in the crystal)", "HSE06": -82.7, "DD-PBE0": -88.1, "PBEsol": -94.2}, {"member": "Co_Mg(+2) in rock-salt MgO", "note": "In PBEsol its spin has another shape than in HSE06, and is probably another state's.", "HSE06": -99.7, "DD-PBE0": -84.2}, {"member": "Co_Sn(0) in rutile SnO₂", "HSE06": -115.0, "DD-PBE0": -115.0, "PBEsol": -113.0}, {"member": "Co_Ti(0) in anatase TiO₂", "note": "perhaps not the lowest state", "HSE06": -119.0, "DD-PBE0": -119.0}, {"member": "Co_Ti(0) in rutile TiO₂", "note": "perhaps not the lowest state", "HSE06": -113.0, "DD-PBE0": -115.0, "PBEsol": -102.0}, {"member": "Co_Ti(0) in tetragonal SrTiO₃", "note": "its own record has a further note", "HSE06": -113.0, "DD-PBE0": -116.0}, {"member": "Co_Y(+1) in bixbyite Y₂O₃", "note": "on site 1 of Y's 2 kinds (6 O at a mean 2.28 Å in the crystal); another state is close; perhaps not the lowest state. In r²SCAN and PBEsol its spin has another shape than in HSE06, and is probably another state's.", "HSE06": -77.5, "DD-PBE0": -73.1}]}, {"quantity": "the net spin in the space that is nearer to the guest than to any other atom, in electrons", "methods_and_checks": ["These are calculated by DFT in VASP, in HSE06, a dielectric-dependent PBE0, r²SCAN and PBEsol, all at HSE06's static structure, with no spin–orbit coupling. Even in the hybrids, a small isotropic part can be off by tens of per cent or more for that reason, as each record's tests on radicals show. Each cell has one k-point. For the same spin density a coupling goes as 1/S. Against measured couplings, HSE06's median error in size was 7% for nuclei other than transition-metal guests' own, which passed our check, and 39% for those, which missed it: d³ and d⁵ ions were too small, and the d⁷ and d⁸ ions of Co, Ni and Cu too large."], "members": [{"member": "Co_Al(+1) in α-Al₂O₃", "HSE06": 1.085, "DD-PBE0": 1.175, "r²SCAN": 0.888, "PBEsol": 0.753}, {"member": "Co_B(+1) in cubic BN", "note": "averaged over more symmetry than its spin has in this cell", "HSE06": 0.85, "DD-PBE0": 0.822, "r²SCAN": 0.718, "PBEsol": 0.641}, {"member": "Co_Ga(+1) in β-Ga₂O₃", "note": "on site 2 of Ga's 2 kinds (6 O at a mean 2.00 Å in the crystal)", "HSE06": 1.072, "DD-PBE0": 1.093, "r²SCAN": 0.826, "PBEsol": 0.689}, {"member": "Co_Ge(0) in rutile GeO₂", "HSE06": 1.005, "DD-PBE0": 1.002, "r²SCAN": 0.801, "PBEsol": 0.685}, {"member": "Co_In(+1) in bixbyite In₂O₃", "note": "on site 1 of In's 2 kinds (6 O at a mean 2.18 Å in the crystal)", "HSE06": 1.334, "DD-PBE0": 1.294, "r²SCAN": 1.043, "PBEsol": 0.822}, {"member": "Co_Mg(+2) in rock-salt MgO", "HSE06": 1.187, "DD-PBE0": 1.317, "r²SCAN": 0.958, "PBEsol": 0.805}, {"member": "Co_Sn(0) in rutile SnO₂", "HSE06": 1.167, "DD-PBE0": 1.151, "r²SCAN": 0.9, "PBEsol": 0.757}, {"member": "Co_Ti(0) in anatase TiO₂", "note": "perhaps not the lowest state", "HSE06": 0.937, "DD-PBE0": 0.848, "r²SCAN": 0.795, "PBEsol": 0.716}, {"member": "Co_Ti(0) in rutile TiO₂", "note": "perhaps not the lowest state", "HSE06": 1.044, "DD-PBE0": 0.88, "r²SCAN": 0.827, "PBEsol": 0.682}, {"member": "Co_Ti(0) in tetragonal SrTiO₃", "note": "its own record has a further note", "HSE06": 1.015, "DD-PBE0": 0.92, "r²SCAN": 0.833, "PBEsol": 0.73}, {"member": "Co_Y(+1) in bixbyite Y₂O₃", "note": "on site 1 of Y's 2 kinds (6 O at a mean 2.28 Å in the crystal); another state is close; perhaps not the lowest state", "HSE06": 1.495, "DD-PBE0": 1.533, "r²SCAN": 1.137, "PBEsol": 0.915}], "agreement": {"margin": 0.02, "all methods": {"on_each_member's_sign": {"agree": 11, "disagree": 0}, "on_each_pair's_order": {"agree": 41, "disagree": 9, "too_close_to_tell": 5}}, "DD-PBE0 against HSE06": {"on_each_member's_sign": {"agree": 11, "disagree": 0}, "on_each_pair's_order": {"agree": 48, "disagree": 4, "too_close_to_tell": 3}, "mean_difference": -0.0142, "mean_absolute_difference_as_percent_of_the_mean_size": 5.9, "mean_absolute_difference_in_changes_between_members_as_percent_of_their_mean_size": 48.0}, "r²SCAN against HSE06": {"on_each_member's_sign": {"agree": 11, "disagree": 0}, "on_each_pair's_order": {"agree": 47, "disagree": 0, "too_close_to_tell": 8}, "mean_difference": -0.224, "mean_absolute_difference_as_percent_of_the_mean_size": 20.2, "mean_absolute_difference_in_changes_between_members_as_percent_of_their_mean_size": 36.9}, "PBEsol against HSE06": {"on_each_member's_sign": {"agree": 11, "disagree": 0}, "on_each_pair's_order": {"agree": 41, "disagree": 5, "too_close_to_tell": 9}, "mean_difference": -0.363, "mean_absolute_difference_as_percent_of_the_mean_size": 32.8, "mean_absolute_difference_in_changes_between_members_as_percent_of_their_mean_size": 62.6}}}]}